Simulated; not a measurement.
{"formula": "Sc4NbGa3", "space_group": "I4/mcm", "property": "altermagnetism and spin splitting", "method": {"name": "r²SCAN", "program": "dft", "known_error": "Its classing of a given order agreed with a second analysis for all 137 antiferromagnets in our tests, so it is as sure as the calculated order and structure."}, "caution": "The crystal's structure or ground state is in some doubt; see the notes after the results.", "values": {"is_altermagnet": false, "largest_spin_moment_within_a_sphere_μB": 0.16}, "structure": {"cell": {"a": 10.851, "c": 5.242}, "sites": [["Sc", "16k", 0.0815, 0.2208, 0], ["Nb", "4b", 0, 0.5, 0.25], ["Ga", "4a", 0, 0, 0.25], ["Ga", "8h", 0.1591, 0.6591, 0]], "relaxed_in": "r²SCAN", "starting_structure": "a guess, made by putting other elements into another crystal's structure, and relaxing or resizing it with learned potentials"}, "ground_state": {"method": "r²SCAN", "program": "dft", "energy_above_hull_meV_per_atom": 0, "magnetic_order": "antiferromagnetic"}, "notes_on_the_results": {"notes": ["In the calculated order, spins are parallel out to 5.24 Å, and opposed in all of the Nb–Nb pairs at 7.67 Å and in none at 7.86 Å. The real crystal's pattern can be another.", "It isn't an altermagnet, since a translation takes one spin's atoms to the other's, which makes the two spins' bands the same at every k-point. None of the orders that were searched is one.", "The remaining notes are on the crystal's structure and ground state.", "Only some starts reach its moments, and DFT often gives such a metal moments that the real one lacks, so this one's may not be real."]}}